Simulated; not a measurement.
{"series": "Wet etching by OH⁻, with 3 further water molecules: Si–H, with H or CH₃ on the centre", "what_changes": "the number of CH₃ groups on the centre", "about": "These values are gathered from the members' own records, and the series may have further members that aren't given here. A pair of members is compared in the methods that have both. The methods disagree on it if two put it in opposite orders, each by more than any stated margin, and it's otherwise too close to tell if one is within that margin. Signs are counted likewise. A percentage is null where the mean size is within the margin. Agreement between methods doesn't show that they're right.", "quantities": [{"quantity": "the free-energy barrier at 25 °C, in kJ/mol, as the largest rise from the separate reactants, their complex or an intermediate", "methods_and_checks": ["Each cluster is a free molecule, whose name gives the bond that breaks after a dash, or as atoms 1 and 2 of its SMILES, and one step's rate isn't a film's etch rate. The functionals' values are def2-TZVPD single points by PySCF 2.15.1, in SMD water unless another continuum is named, on B3LYP-D4's structures, which a learned potential proposed, and with B3LYP-D4's vibrations. Any CCSD(T) is Psi4 1.11's DLPNO, with MP2's correction to the basis limit and ωB97M-V's solvation. The separate reactants are the cluster alone, and the etchant with its waters, each at 1 mol/L but for water, which is pure. Every method's barrier is along the path whose top is the lowest found by ωB97M-V, though it may start from a minimum beside that path, and every method's highest free energy is on that same path, which needn't be the lowest by the other methods. These calculations missed their check against measurements. ωB97M-V's barriers are 13 kJ/mol (17%) off on average for molecules in water, and order 49 of 53 clearly different pairs rightly, but its differences are about as far off as the measured ones are large. Against films' etch rates it's 27 kJ/mol (30%) off for Si, Ge and their compounds, and 44 (54%) too low for metals' oxides. It orders only 24 of 35 clear pairs of films rightly, and wrongly makes nitride faster than silica in dilute HF, and Ge slower than Si in H₂O₂.", "Water's own path also runs in such a bath, so a barrier above water's doesn't mean that this etchant slows the step."], "members": [{"member": "SiH₃–H", "note": "Associative.", "ωB97M-V": 65.7, "PBE0-D3(BJ)": 63.9, "r²SCAN-D4": 60.7, "LC-ωPBE-D3(BJ)": 72.5, "CCSD(T)": 73.6, "ωB97M-V in C-PCM": 63.8}, {"member": "SiH₂(CH₃)–H", "note": "Associative.", "ωB97M-V": 63.6, "PBE0-D3(BJ)": 66.1, "r²SCAN-D4": 61.6, "LC-ωPBE-D3(BJ)": 71.6, "CCSD(T)": 72.1, "ωB97M-V in C-PCM": 61.3}, {"member": "SiH(CH₃)₂–H", "note": "Associative.", "ωB97M-V": 75.6, "PBE0-D3(BJ)": 77.0, "r²SCAN-D4": 72.4, "LC-ωPBE-D3(BJ)": 83.2, "CCSD(T)": 83.6, "ωB97M-V in C-PCM": 76.6}, {"member": "Si(CH₃)₃–H", "note": "Associative.", "ωB97M-V": 80.4, "PBE0-D3(BJ)": 85.9, "r²SCAN-D4": 81.8, "LC-ωPBE-D3(BJ)": 87.0, "CCSD(T)": 85.4, "ωB97M-V in C-PCM": 86.8}], "agreement": {"margin": 4.0, "all methods": {"on_each_member's_sign": {"agree": 4, "disagree": 0}, "on_each_pair's_order": {"agree": 4, "disagree": 0, "too_close_to_tell": 2}}, "PBE0-D3(BJ) against ωB97M-V": {"on_each_member's_sign": {"agree": 4, "disagree": 0}, "on_each_pair's_order": {"agree": 5, "disagree": 0, "too_close_to_tell": 1}, "mean_difference": 1.9, "mean_absolute_difference_as_percent_of_the_mean_size": 3.9, "mean_absolute_difference_in_changes_between_members_as_percent_of_their_mean_size": 38.1}, "r²SCAN-D4 against ωB97M-V": {"on_each_member's_sign": {"agree": 4, "disagree": 0}, "on_each_pair's_order": {"agree": 5, "disagree": 0, "too_close_to_tell": 1}, "mean_difference": -2.2, "mean_absolute_difference_as_percent_of_the_mean_size": 4.1, "mean_absolute_difference_in_changes_between_members_as_percent_of_their_mean_size": 33.8}, "LC-ωPBE-D3(BJ) against ωB97M-V": {"on_each_member's_sign": {"agree": 4, "disagree": 0}, "on_each_pair's_order": {"agree": 4, "disagree": 0, "too_close_to_tell": 2}, "mean_difference": 7.25, "mean_absolute_difference_as_percent_of_the_mean_size": 10.2, "mean_absolute_difference_in_changes_between_members_as_percent_of_their_mean_size": 8.3}, "CCSD(T) against ωB97M-V": {"on_each_member's_sign": {"agree": 4, "disagree": 0}, "on_each_pair's_order": {"agree": 4, "disagree": 0, "too_close_to_tell": 2}, "mean_difference": 7.35, "mean_absolute_difference_as_percent_of_the_mean_size": 10.3, "mean_absolute_difference_in_changes_between_members_as_percent_of_their_mean_size": 17.6}, "ωB97M-V in C-PCM against ωB97M-V": {"on_each_member's_sign": {"agree": 4, "disagree": 0}, "on_each_pair's_order": {"agree": 5, "disagree": 0, "too_close_to_tell": 1}, "mean_difference": 0.8, "mean_absolute_difference_as_percent_of_the_mean_size": 4.1, "mean_absolute_difference_in_changes_between_members_as_percent_of_their_mean_size": 48.1}}}, {"quantity": "the path's highest free energy above the separate reactants at 25 °C, in kJ/mol", "methods_and_checks": ["Each cluster is a free molecule, whose name gives the bond that breaks after a dash, or as atoms 1 and 2 of its SMILES, and one step's rate isn't a film's etch rate. The functionals' values are def2-TZVPD single points by PySCF 2.15.1, in SMD water unless another continuum is named, on B3LYP-D4's structures, which a learned potential proposed, and with B3LYP-D4's vibrations. Any CCSD(T) is Psi4 1.11's DLPNO, with MP2's correction to the basis limit and ωB97M-V's solvation. The separate reactants are the cluster alone, and the etchant with its waters, each at 1 mol/L but for water, which is pure. Every method's barrier is along the path whose top is the lowest found by ωB97M-V, though it may start from a minimum beside that path, and every method's highest free energy is on that same path, which needn't be the lowest by the other methods. These calculations missed their check against measurements. ωB97M-V's barriers are 13 kJ/mol (17%) off on average for molecules in water, and order 49 of 53 clearly different pairs rightly, but its differences are about as far off as the measured ones are large. Against films' etch rates it's 27 kJ/mol (30%) off for Si, Ge and their compounds, and 44 (54%) too low for metals' oxides. It orders only 24 of 35 clear pairs of films rightly, and wrongly makes nitride faster than silica in dilute HF, and Ge slower than Si in H₂O₂.", "Water's own path also runs in such a bath, so a barrier above water's doesn't mean that this etchant slows the step."], "members": [{"member": "SiH₃–H", "ωB97M-V": 65.7, "PBE0-D3(BJ)": 63.9, "r²SCAN-D4": 60.7, "LC-ωPBE-D3(BJ)": 72.5, "CCSD(T)": 73.6, "ωB97M-V in C-PCM": 63.8}, {"member": "SiH₂(CH₃)–H", "ωB97M-V": 63.6, "PBE0-D3(BJ)": 66.1, "r²SCAN-D4": 61.6, "LC-ωPBE-D3(BJ)": 71.6, "CCSD(T)": 72.1, "ωB97M-V in C-PCM": 61.3}, {"member": "SiH(CH₃)₂–H", "ωB97M-V": 75.6, "PBE0-D3(BJ)": 77.0, "r²SCAN-D4": 72.4, "LC-ωPBE-D3(BJ)": 83.2, "CCSD(T)": 83.6, "ωB97M-V in C-PCM": 76.6}, {"member": "Si(CH₃)₃–H", "ωB97M-V": 80.4, "PBE0-D3(BJ)": 85.9, "r²SCAN-D4": 81.8, "LC-ωPBE-D3(BJ)": 87.0, "CCSD(T)": 85.4, "ωB97M-V in C-PCM": 86.8}], "agreement": {"margin": 4.0, "all methods": {"on_each_member's_sign": {"agree": 4, "disagree": 0}, "on_each_pair's_order": {"agree": 4, "disagree": 0, "too_close_to_tell": 2}}, "PBE0-D3(BJ) against ωB97M-V": {"on_each_member's_sign": {"agree": 4, "disagree": 0}, "on_each_pair's_order": {"agree": 5, "disagree": 0, "too_close_to_tell": 1}, "mean_difference": 1.9, "mean_absolute_difference_as_percent_of_the_mean_size": 3.9, "mean_absolute_difference_in_changes_between_members_as_percent_of_their_mean_size": 38.1}, "r²SCAN-D4 against ωB97M-V": {"on_each_member's_sign": {"agree": 4, "disagree": 0}, "on_each_pair's_order": {"agree": 5, "disagree": 0, "too_close_to_tell": 1}, "mean_difference": -2.2, "mean_absolute_difference_as_percent_of_the_mean_size": 4.1, "mean_absolute_difference_in_changes_between_members_as_percent_of_their_mean_size": 33.8}, "LC-ωPBE-D3(BJ) against ωB97M-V": {"on_each_member's_sign": {"agree": 4, "disagree": 0}, "on_each_pair's_order": {"agree": 4, "disagree": 0, "too_close_to_tell": 2}, "mean_difference": 7.25, "mean_absolute_difference_as_percent_of_the_mean_size": 10.2, "mean_absolute_difference_in_changes_between_members_as_percent_of_their_mean_size": 8.3}, "CCSD(T) against ωB97M-V": {"on_each_member's_sign": {"agree": 4, "disagree": 0}, "on_each_pair's_order": {"agree": 4, "disagree": 0, "too_close_to_tell": 2}, "mean_difference": 7.35, "mean_absolute_difference_as_percent_of_the_mean_size": 10.3, "mean_absolute_difference_in_changes_between_members_as_percent_of_their_mean_size": 17.6}, "ωB97M-V in C-PCM against ωB97M-V": {"on_each_member's_sign": {"agree": 4, "disagree": 0}, "on_each_pair's_order": {"agree": 5, "disagree": 0, "too_close_to_tell": 1}, "mean_difference": 0.8, "mean_absolute_difference_as_percent_of_the_mean_size": 4.1, "mean_absolute_difference_in_changes_between_members_as_percent_of_their_mean_size": 48.1}}}]}